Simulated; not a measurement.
{"property": "how strain changes a point defect's energies", "host": "silicon", "formula": "Si", "defect": "Au on a site of Si paired with Se on a site of Si", "symbol": "Au_Si–Se_Si", "method": "Plane-wave PAW DFT, in a supercell of 256 sites with one k-point away from Γ, Gaussian smearing of 0.01 eV and no symmetry, at 0 K and without vibrations, dispersion or spin–orbit coupling. Each charge starts from its own lowest site, structure and spin, which a search of many sites, rebonded shapes and random moves had found in r²SCAN and HSE06, without strain and with an older build. Other low shapes or spins were tried again here, and any that came lower was taken. HSE06 relaxed the atoms to 0.005 eV/Å without strain, and to 0.01 at each strain of the series. DD-r²SCAN and r²SCAN each moved the atoms again, without strain. Each method has its own lattice and elastic constants, and its cutoff's middle is 390 eV in HSE06, 450 eV in DD-r²SCAN and 450 eV in r²SCAN. DD-r²SCAN is a dielectric-dependent global hybrid on r²SCAN, whose 8.5% of exact exchange is the inverse of r²SCAN's optical permittivity. G₀W₀ gives only the slope of the host's gap, on r²SCAN's orbitals and lattice and among 6×6×6 k-points, and warned that its gap or screening isn't converged. Each relaxed cell was searched for lower electronic states, with an open shell's net spin held. A strained one starts from the unstrained structure and magnetic order, so another form may come lower under strain. Dipoles come from the stress less the perfect supercell's, averaged over the defect's own symmetry. Charged formation energies have Kumagai and Oba's correction, with r²SCAN's static permittivity and its slope in the strain. Their dipoles take the band edge's own slope, in place of the program's estimated offset.", "known_error": "Against measurements, and as a share of their mean size, HSE06 missed the volumes of 12 dopants in Si, Ge, GaAs and diamond by 20% on average, the pressure shifts of 16 levels in Si, Ge, GaAs and InP by 19%, and the traceless dipoles of 6 defects in Si and diamond by 26%, with every clear sign right. Most of those levels' shifts are largely the band's own. No other host was checked, and so no oxide or nitride.", "definitions": "Strain and stress are positive in tension. The conventional cell's a lies along x and its b in the plane of x and y, and tensors are listed as xx, yy, zz, yz, xz and xy. The elastic dipole is minus the formation energy's slope in the strain, with the atoms' chemical potentials fixed. The relaxation volume is that energy's slope in the pressure, where 1 Å³ is 6.24 meV/GPa. It's the crystal's change of volume at a fixed number of sites. An atom's listed neighbours are only its nearest, and may leave out bonds that are over about a tenth longer. A charged defect's values depend on where its electrons go, and have the Fermi level tied to the valence band's top unless they name the conduction band. Where a strain splits either edge, dipoles and slopes take its mean, while the series takes the highest valence state and the lowest conduction one. Under biaxial strain the crystal is a film on the named plane with a free face, and under uniaxial stress a bar along the named direction with free sides, both by linear elasticity. Slopes are for the printed orientation under each equivalent plane or direction. The series takes at each sign the one that lowers the energy most, as if the defect could turn. Each charge is oriented and turned by itself, so the difference of two charges' printed slopes needn't be a level's.", "notes": ["At the charge +1: Another spin lay close in the search, so the spin is uncertain.", "By the search it can also take the charge +2, at which it wasn't strained."], "host_crystal": {"space_group": "Fd-3m", "a_b_c_Å": {"HSE06": [5.439, 5.439, 5.439], "DD-r²SCAN": [5.438, 5.438, 5.438], "r²SCAN": [5.444, 5.444, 5.444]}, "volume_per_atom_Å3": {"HSE06": 20.11, "DD-r²SCAN": 20.1, "r²SCAN": 20.17}, "bulk_modulus_GPa": {"HSE06": 98, "DD-r²SCAN": 99, "r²SCAN": 97}, "elastic_constants_in_HSE06_GPa": {"C11": 169, "C12": 63, "C44": 81}, "band_gap_eV": {"HSE06": 1.14, "DD-r²SCAN": 1.13, "r²SCAN": 0.77}, "gap_under_pressure_meV_per_GPa": {"HSE06": -17.8, "DD-r²SCAN": -17.0, "r²SCAN": -17.7, "G₀W₀": -15.4}, "dipole_to_add_per_unit_charge_for_the_conduction_band_in_HSE06_eV": [-1.7, -1.7, -1.7, 0.0, 0.0, 0.0]}, "states": [{"charge": 1, "net_spin_μB": 2, "structure_in_HSE06": {"point_group_within_0.04_Å": "3m", "in_words": "One Se has 3 Si at 2.42 Å and 1 Au at 2.72 Å, and lies 0.19 Å from a site of Si, which in the perfect crystal has 4 neighbours at a mean 2.35 Å. One Au has 3 Si at 2.40 Å and 1 Se at 2.72 Å, and lies 0.18 Å from a site of Si, which in the perfect crystal has 4 neighbours at a mean 2.35 Å. The largest moments, in μB, are 0.41 on Au, 0.22 on Si, 0.22 on Si and 0.22 on Si.", "nearest_atoms_Å": ["Se 0.79 0.79 0.79", "Au -0.79 -0.79 -0.79", "Si -2.12 -2.12 0.70", "Si -2.12 0.70 -2.12", "Si 0.70 -2.12 -2.12", "Si 2.14 2.14 -0.70", "Si 2.14 -0.70 2.14", "Si -0.70 2.14 2.14"]}, "Bader_charges_and_volumes_in_HSE06": "Se -1.05 e and 28.1 Å³; Au -0.95 e and 28.7 Å³", "elastic_dipole_eV": {"HSE06": [5.5, 5.5, 5.5, 2.5, 2.5, 2.5], "DD-r²SCAN": [5.5, 5.5, 5.5, 2.5, 2.5, 2.5], "r²SCAN": [5.5, 5.5, 5.5, 2.4, 2.4, 2.4]}, "relaxation_volume_Å3": {"HSE06": 9.0, "DD-r²SCAN": 8.9, "r²SCAN": 9.2}, "relaxation_volume_with_the_Fermi_level_at_the_conduction_band_Å3": {"HSE06": 6.2, "DD-r²SCAN": 6.2, "r²SCAN": 6.3}, "slopes_of_the_formation_energy": {"meV_per_%_of_biaxial_strain": {"(0 0 1), (0 1 0), (1 0 0)": {"HSE06": -69, "DD-r²SCAN": -70, "r²SCAN": -70}}, "meV_per_%_of_strain_under_uniaxial_stress": {"[1 1 0], [0 1 1], [1 0 1]": {"HSE06": -59, "DD-r²SCAN": -59, "r²SCAN": -59}, "[1 -1 0], [1 0 -1], [0 1 -1]": {"HSE06": -6, "DD-r²SCAN": -6, "r²SCAN": -7}}}}, {"charge": 0, "net_spin_μB": 1, "structure_in_HSE06": {"point_group_within_0.04_Å": "m", "in_words": "One Se has 3 Si at 2.42 Å and 1 Au at 2.76 Å, and lies on a site of Si, which in the perfect crystal has 4 neighbours at a mean 2.35 Å. One Au has 3 Si at 2.35 to 2.39 Å and 1 Se at 2.76 Å, and lies 0.29 Å from a site of Si, which in the perfect crystal has 4 neighbours at a mean 2.35 Å. The largest moments, in μB, are 0.22 on Au and 0.20 on Si.", "nearest_atoms_Å": ["Au -0.84 0.77 0.77", "Se 0.84 -0.77 -0.77", "Si -1.95 2.16 -0.76", "Si -1.95 -0.76 2.16", "Si 0.73 2.05 2.05", "Si -0.62 -2.14 -2.14", "Si 2.20 0.69 -2.14", "Si 2.20 -2.14 0.69"]}, "elastic_dipole_eV": {"HSE06": [2.5, 6.4, 6.4, -2.1, -2.6, -2.6], "DD-r²SCAN": [2.6, 6.4, 6.4, -2.1, -2.6, -2.6], "r²SCAN": [2.6, 6.4, 6.4, -2.1, -2.6, -2.6]}, "relaxation_volume_Å3": {"HSE06": 8.3, "DD-r²SCAN": 8.3, "r²SCAN": 8.5}, "slopes_of_the_formation_energy": {"meV_per_%_of_biaxial_strain": {"(0 0 1), (0 1 0)": {"HSE06": -42, "DD-r²SCAN": -43, "r²SCAN": -44}, "(1 0 0)": {"HSE06": -109, "DD-r²SCAN": -110, "r²SCAN": -109}}, "meV_per_%_of_strain_under_uniaxial_stress": {"[1 1 0], [1 0 1]": {"HSE06": 8, "DD-r²SCAN": 8, "r²SCAN": 7}, "[1 -1 0], [1 0 -1]": {"HSE06": -47, "DD-r²SCAN": -48, "r²SCAN": -48}, "[0 1 1]": {"HSE06": -28, "DD-r²SCAN": -29, "r²SCAN": -29}, "[0 1 -1]": {"HSE06": -73, "DD-r²SCAN": -74, "r²SCAN": -73}}}}, {"charge": -1, "net_spin_μB": 0, "structure_in_HSE06": {"point_group_within_0.04_Å": "3m", "in_words": "One Se has 3 Si at 2.41 Å and 1 Au at 2.72 Å, and lies on a site of Si, which in the perfect crystal has 4 neighbours at a mean 2.35 Å. One Au has 3 Si at 2.34 Å and 1 Se at 2.72 Å, and lies 0.26 Å from a site of Si, which in the perfect crystal has 4 neighbours at a mean 2.35 Å.", "nearest_atoms_Å": ["Au -0.79 0.79 0.79", "Se 0.79 -0.79 -0.79", "Si 0.77 2.02 2.02", "Si -2.02 2.02 -0.77", "Si -2.02 -0.77 2.02", "Si -0.66 -2.15 -2.15", "Si 2.15 0.66 -2.15", "Si 2.15 -2.15 0.66"]}, "Bader_charges_and_volumes_in_HSE06": "Se -1.06 e and 27.8 Å³; Au -1.12 e and 28.5 Å³", "elastic_dipole_eV": {"HSE06": [4.8, 4.8, 4.8, -0.4, 0.4, 0.4], "DD-r²SCAN": [4.9, 4.9, 4.9, -0.4, 0.4, 0.4], "r²SCAN": [4.9, 4.9, 4.9, -0.4, 0.4, 0.4]}, "relaxation_volume_Å3": {"HSE06": 7.9, "DD-r²SCAN": 7.9, "r²SCAN": 8.1}, "relaxation_volume_with_the_Fermi_level_at_the_conduction_band_Å3": {"HSE06": 10.8, "DD-r²SCAN": 10.7, "r²SCAN": 10.9}, "slopes_of_the_formation_energy": {"meV_per_%_of_biaxial_strain": {"(0 0 1), (0 1 0), (1 0 0)": {"HSE06": -61, "DD-r²SCAN": -62, "r²SCAN": -62}}, "meV_per_%_of_strain_under_uniaxial_stress": {"[1 1 0], [1 0 1], [0 1 -1]": {"HSE06": -33, "DD-r²SCAN": -33, "r²SCAN": -33}, "[1 -1 0], [1 0 -1], [0 1 1]": {"HSE06": -24, "DD-r²SCAN": -25, "r²SCAN": -25}}}}], "levels": [{"transition": "(+1/0)", "above_the_valence_band_eV": {"HSE06": 0.52, "DD-r²SCAN": 0.51, "r²SCAN": 0.34}, "growth_of_its_distance_from_the_valence_band_meV_per_GPa": {"HSE06": -4, "DD-r²SCAN": -4, "r²SCAN": -4}, "growth_of_its_distance_from_the_conduction_band_meV_per_GPa": {"HSE06": -14, "DD-r²SCAN": -13, "r²SCAN": -14}}, {"transition": "(0/-1)", "notes": ["In r²SCAN it lies outside the gap."], "above_the_valence_band_eV": {"HSE06": 0.98, "DD-r²SCAN": 0.97, "r²SCAN": 0.77}, "growth_of_its_distance_from_the_valence_band_meV_per_GPa": {"HSE06": -3, "DD-r²SCAN": -3, "r²SCAN": -3}, "growth_of_its_distance_from_the_conduction_band_meV_per_GPa": {"HSE06": -15, "DD-r²SCAN": -14, "r²SCAN": -15}}], "agreement_of_the_methods": "Each of the defect's volumes and slopes has 3 methods. Of the 18 that aren't close to zero, they agree on every sign, and their range is a median 2% of the largest size. They agree on the order of the charges' volumes.", "series_in_HSE06": {"hydrostatic_pressure": {"volume_change_%": [-1.5, 0.0, 1.5], "pressure_GPa": [1.52, 0.0, -1.42], "band_gap_eV": [1.109, 1.136, 1.162], "charge_+1": {"change_in_formation_energy_meV": [83, 0, -83], "the_same_at_the_conduction_band_meV": [56, 0, -57], "mean_distance_from_Se_to_its_3_nearest_Si_Å": [2.411, 2.423, 2.436], "mean_distance_from_Au_to_its_3_nearest_Si_Å": [2.39, 2.399, 2.407]}, "charge_0": {"change_in_formation_energy_meV": [76, 0, -77], "mean_distance_from_Se_to_its_3_nearest_Si_Å": [2.405, 2.417, 2.429], "mean_distance_from_Au_to_its_3_nearest_Si_Å": [2.356, 2.363, 2.371]}, "charge_-1": {"change_in_formation_energy_meV": [72, 0, -73], "mean_distance_from_Se_to_its_3_nearest_Si_Å": [2.4, 2.413, 2.425], "mean_distance_from_Au_to_its_3_nearest_Si_Å": [2.335, 2.341, 2.348]}, "(+1/0)_above_the_valence_band_eV": [0.511, 0.518, 0.524], "(0/-1)_above_the_valence_band_eV": [0.977, 0.982, 0.985]}, "biaxial_strain_on_(0 0 1)_unless_another_is_named": {"strain_%": [-2.0, -1.0, 0.0, 1.0, 2.0], "stress_GPa": [-3.92, -1.9, 0.0, 1.8, 3.49], "volume_change_per_unit_strain": 1.26, "band_gap_eV": [0.89, 1.015, 1.136, 0.965, 0.799], "rise_of_the_valence_top_beyond_its_mean_slope_meV": [97, 46, 0, 86, 169], "what_spin–orbit_coupling_would_add_to_that_rise_meV": [0, 0, 0, -14, -16], "charge_+1": {"change_in_formation_energy_meV": [199, 107, 0, 8, 0], "the_same_at_the_conduction_band_meV": [-47, -14, 0, -163, -337], "mean_distance_from_Se_to_its_3_nearest_Si_Å": [2.403, 2.413, 2.423, 2.434, 2.445], "mean_distance_from_Au_to_its_3_nearest_Si_Å": [2.385, 2.392, 2.399, 2.406, 2.414]}, "charge_0": {"plane": ["(0 0 1)", "(0 0 1)", null, "(1 0 0)", "(1 0 0)"], "change_in_formation_energy_meV": [19, 21, 0, -114, -238], "mean_distance_from_Se_to_its_3_nearest_Si_Å": [2.396, 2.406, 2.417, 2.428, 2.439], "mean_distance_from_Au_to_its_3_nearest_Si_Å": [2.351, 2.357, 2.363, 2.369, 2.376]}, "charge_-1": {"change_in_formation_energy_meV": [0, 9, 0, -153, -315], "mean_distance_from_Se_to_its_3_nearest_Si_Å": [2.391, 2.402, 2.413, 2.424, 2.434], "mean_distance_from_Au_to_its_3_nearest_Si_Å": [2.331, 2.336, 2.341, 2.347, 2.353]}, "(+1/0)_above_the_valence_band_eV": [0.338, 0.432, 0.518, 0.396, 0.281], "(0/-1)_above_the_valence_band_eV": [0.962, 0.969, 0.982, 0.943, 0.904], "notes": ["At -2% and +2%, (0/-1) lies in the conduction band, so the charge -1 isn't stable in the gap there, though the supercell holds it."]}, "uniaxial_stress_along_[1 1 0]_unless_another_is_named": {"strain_%": [-1.0, 0.0, 1.0], "stress_GPa": [-1.76, 0.0, 1.7], "volume_change_per_unit_strain": 0.59, "band_gap_eV": [1.027, 1.136, 1.048], "rise_of_the_valence_top_beyond_its_mean_slope_meV": [74, 0, 40], "what_spin–orbit_coupling_would_add_to_that_rise_meV": [-13, 0, -5], "charge_+1": {"direction": ["[1 -1 0]", null, "[1 1 0]"], "change_in_formation_energy_meV": [76, 0, -23], "the_same_at_the_conduction_band_meV": [-33, 0, -111], "mean_distance_from_Se_to_its_3_nearest_Si_Å": [2.416, 2.423, 2.426], "mean_distance_from_Au_to_its_3_nearest_Si_Å": [2.394, 2.399, 2.401]}, "charge_0": {"direction": ["[1 1 0]", null, "[0 1 -1]"], "change_in_formation_energy_meV": [-30, 0, -74], "mean_distance_from_Se_to_its_3_nearest_Si_Å": [2.411, 2.417, 2.424], "mean_distance_from_Au_to_its_3_nearest_Si_Å": [2.359, 2.363, 2.368]}, "charge_-1": {"direction": ["[1 -1 0]", null, "[1 1 0]"], "change_in_formation_energy_meV": [-54, 0, -75], "mean_distance_from_Se_to_its_3_nearest_Si_Å": [2.409, 2.413, 2.42], "mean_distance_from_Au_to_its_3_nearest_Si_Å": [2.34, 2.341, 2.345]}, "(+1/0)_above_the_valence_band_eV": [0.412, 0.518, 0.467], "(0/-1)_above_the_valence_band_eV": [0.958, 0.982, 0.981]}}, "run_times": ["r²SCAN relaxation and search for lower states of the perfect supercell, in the DFT code (256 atoms): 158 s on 16 vCPUs (AMD EPYC).", "r²SCAN relaxation, in the DFT code, 2 runs (256 atoms): 270 to 374 s each on 8 vCPUs (AMD EPYC 9755).", "HSE06 relaxation and search for lower states of the perfect supercell, in the DFT code (256 atoms): 30 s on one H200.", "HSE06 relaxation, in the DFT code, 2 runs (256 atoms): 15 to 35 s each on one H100.", "HSE06 relaxation and search for lower states, in the DFT code, 3 runs (256 atoms): 55 to 69 s each on one H100.", "HSE06 relaxations and searches for lower states under strain of the perfect supercell, in the DFT code, 2 runs (256 atoms): 59 to 105 s each on one H100.", "HSE06 relaxations and searches for lower states under strain of the perfect supercell, in the DFT code, 4 runs (256 atoms): 60 to 110 s each on one H200.", "HSE06 relaxations and searches for lower states under strain, in the DFT code, 3 runs (256 atoms): 285 to 342 s each on one H100.", "DD-r²SCAN relaxation and search for lower states of the perfect supercell, in the DFT code (256 atoms): 47 s on one H200.", "DD-r²SCAN relaxation and search for lower states, in the DFT code, 3 runs (256 atoms): 62 to 72 s each on one H100.", "r²SCAN relaxation and search for lower states, in the DFT code, 3 runs (256 atoms): 457 to 649 s each on 16 vCPUs (AMD EPYC 9755)."]}